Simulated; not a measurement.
{"formula": "Y2Ag3Si", "space_group": "Fmmm", "property": "Bader charges", "method": {"name": "r²SCAN, with Bader's analysis of the density", "program": "our DFT code", "known_error": "In our tests on over 100 crystals, our DFT code's and VASP's mean charges of an element differed by 0.01 e in the median, and by about 0.3 e at most, in perchlorates, where our DFT code's match a calculation with all the electrons."}, "notes": ["Sites are numbered by element in the order of the structure's list, and are given only where an element's atoms differ by 0.05 e or more.", "A Bader charge is not an oxidation state: in a salt it's usually smaller, and in an alloy it also counts how the atoms share the space.", "Our own script averages the atoms' charges, and gives any maximum of the density on a bond between two like atoms of a non-metal or metalloid to those atoms.", "Electrons between the atoms, as in an electride, count as an atom's unless the density has a maximum there."], "values": {"mean_charges_e": {"Y": 1.73, "Ag": -0.86, "Si": -0.87}, "charges_of_unlike_sites_e": {"Ag1": -0.82, "Ag2": -0.88}, "mean_basin_volumes_Å3": {"Y": 16.2, "Ag": 24.0, "Si": 23.8}}, "structure": {"cell": {"a": 7.168, "b": 9.083, "c": 15.75}, "sites": [["Y", "8f", 0.25, 0.25, 0.25], ["Y", "8g", 0.2425, 0, 0], ["Ag", "8i", 0, 0, 0.1727], ["Ag", "16m", 0, 0.2413, 0.4142], ["Si", "8i", 0, 0, 0.3351]], "relaxed_in": "r²SCAN", "starting_structure": "a guess, made by putting other elements into a known structure and scaling its cell"}, "ground_state": {"method": "r²SCAN", "program": "our DFT code", "energy_above_hull_meV_per_atom": 87, "magnetic_order": "none"}, "run_times": {"this_property": ["Our DFT code, r²SCAN single point with Bader charges (12 atoms, 384 k-points): 13 s on 16 vCPUs (AMD EPYC)."]}}